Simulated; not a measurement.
{"reaction": "Nb(CH3)3Cl2 + N2H4 → Nb(NH2NH)(CH3)2Cl2 + CH4", "what": "Protolysis in the gas: the NH2NH of N2H4 takes the place of CH3 on Nb, and that leaves with its H.", "about": "One reaction of two uncharged molecules in the gas. The first is a precursor for atomic layer or chemical vapour deposition, a fragment of one or the product of its earlier exchanges, and the other a co-reactant, etchant, by-product or radical that it may meet. Such reactions run where doses overlap, and are only analogues of those on a surface. The reaction was listed by rule, so the same pair may react faster in another way, and its molecules may never have been made. Each is taken as a monomer, though some, such as BH3 and many of Al's, dimerise. Formulas show which atoms are joined, and no multiple bonds.", "method": {"program": "PySCF 2.15.1, in Gaussian basis sets with density fitting. Elements beyond Kr have scalar-relativistic core potentials, and lighter ones no relativity.", "search": "The learned potential OrbMol-v2 searched each molecule's shapes, conformers and spins. It sought the path from random guesses with the bonds half made, and by drawing the free molecules together, and followed each saddle down on both sides. Isomers of one complex are taken to interconvert freely.", "structures": "The lowest few forms of each molecule and the lowest path's saddles were relaxed in ωB97X-D3(BJ), in def2-TZVP with def2-SVP on C and H. So were that path's intermediates, and the reactants' complex and the deepest one where the potential binds them by over 34 kJ/mol, in one whole spin. That functional also gave the harmonic vibrations (by finite differences), the dipoles, the Mayer bond orders and the Hirshfeld charges, whose free atoms are spherical, spin-restricted Hartree–Fock ones.", "energies": "Single points on those structures in def2-TZVPD, with no counterpoise correction. ωB97M-V is the main method, and each molecule has the spin that is lowest in it. Open shells are unrestricted, and so is a singlet saddle, pair's complex or molecule with a partly filled d shell, where ωB97X-D3(BJ) finds that lower. Those states were tested for stability only in that functional, from which the others start. The d⁰ molecules of Cr, Ru and Os were tested too, unless a doubt says otherwise, but are taken as open shells only where all four functionals prefer that by 8 kJ/mol or more, since exact exchange favours it. Other singlet molecules are restricted and untested. r²SCAN has no exact exchange, and usually puts barriers too low. Spin–orbit coupling is left out, but for the levels of free O, OH and halogen atoms, which are from separate first-order PBE0 runs in our DFT code.", "CCSD(T)": "On restricted Hartree–Fock orbitals with a frozen core, in def2-TZVPP, plus MP2's change on going to def2-QZVPP. It isn't extrapolated to a complete basis. Transition metals' outer s and p shells, and the d shells of Ga to Br and In to I, are correlated in these valence bases with no counterpoise correction, which overbinds their saddles and complexes (by up to 26 kJ/mol, or 39%, in a few tests in MP2).", "thermal_terms": "Ideal gases at 1 bar, of rigid rotors with unscaled harmonic vibrations, each in one conformer. The entropy of modes under about 100 cm⁻¹ is damped by Grimme's formula. All the methods share these terms.", "rates": "Transition-state theory from the free reactants over each saddle, with Eckart's tunnelling. That is in series with their meeting, as hard spheres 5 Å across, and with the products' parting, by detailed balance with such a meeting (or for a single product, with its falling apart at kT/h). They're forward rates, in the limit of high pressure, with any complex in a steady state. An error of 10 kJ/mol changes one eightfold at 300 °C. The shared entropies' error can be tenfold too, and isn't in the spread."}, "known_errors": ["Against measurements on small molecules, ωB97M-V missed three of our five marks. Its reaction enthalpies are off by 7 kJ/mol on average (8%) in 27 cases with no transition metal, which passed, and by 20 (24%) in 14 with one, which missed. Its 16 rates of abstraction are off threefold on average, which passed. Its 12 other rates are off twentyfold, and their changes between like cases by 106%, which missed. The worst are its only two of transition metals: Ti(NMe2)4 with NH3 is ten million times too slow, for no known reason, and Fe(CO)4 with H2, which changes spin, 20,000 times too fast. Its 20 activation energies are off by 7 kJ/mol (42%), which missed. In that order CCSD(T), which lacks that Ti case, is off by 6%, 16%, elevenfold, eightfold and 21%. Four more cases have no calculated rate. Nearly all the rates are of silanes and germanes, and none is of Mo, W, Ru, Rh or Ir, nor of an exchange between centres, a silylation, an addition to an oxo or a transfer of O.", "In 47 random cases with a rate, most of them small, a separate search from other random starts gave one over ten times higher in 1 (2%), by 300,000 times, and over ten times lower in 2.", "DFT refines only the potential's lowest saddle for a stage, unless that fails. "], "molecules": {"Nb(CH3)3Cl2": {"spin": "singlet", "reacting_bonds": ["Nb–C 2.13 Å, order 1.13"], "charges_e": ["Nb +0.79"], "dipole_D": 0.05, "symmetry_number": 6}, "N2H4": {"spin": "singlet", "reacting_bonds": ["H–N 1.02 Å, order 0.99"], "dipole_D": 2.04, "symmetry_number": 2}, "Nb(NH2NH)(CH3)2Cl2": {"spin": "singlet", "reacting_bonds": ["Nb–N 1.94 Å, order 0.94; summed over that group's 2 donor atoms, 1.39"], "charges_e": ["Nb +0.74"], "dipole_D": 6.8, "symmetry_number": 1}, "CH4": {"spin": "singlet", "reacting_bonds": ["H–C 1.10 Å, order 1.00"], "dipole_D": 0.0, "symmetry_number": 12}}, "reaction_enthalpy_at_298_K_kJ_mol": {"ωB97M-V": -157.9, "PW6B95-D3(BJ)": -163.2, "PBE0-D3(BJ)": -157.5, "r²SCAN-D4": -163.1, "CCSD(T)": -166.9, "range": "9.4 kJ/mol, 6% of their mean size", "signs": "agree"}, "of_which_zero_point_kJ_mol": 3.5, "reaction_entropy_at_298_K_J_mol_K": -36.6, "ωB97M-V_reaction_free_energy_at_1_bar_kJ_mol": {"100 °C": -144.9, "200 °C": -142.4, "300 °C": -139.9, "400 °C": -137.5}, "paths": [{"whole_spin": "singlet", "tries": 162, "path": "The lowest found. A lower one may exist.", "stages": [{"saddle_between": "the reactants' complex and the products' complex, by descents on the potential, whose saddle is like this one", "imaginary_mode_cm-1": "1446i", "enthalpy_over_the_free_reactants_at_298_K_kJ_mol": {"ωB97M-V": 11.1, "PW6B95-D3(BJ)": 6.9, "PBE0-D3(BJ)": 2.2, "r²SCAN-D4": -1.0, "CCSD(T)": -0.9, "range": "12.1 kJ/mol, of values near zero", "signs": "too near zero to tell"}, "of_which_zero_point_kJ_mol": 5.7, "entropy_at_298_K_J_mol_K": -206.8, "parting": ["Nb–C 2.40 Å, order 0.69", "H–N 1.24 Å, order 0.41"], "forming": ["Nb–N 2.18 Å, order 0.52; summed over that group's 2 donor atoms, 1.00", "H–C 1.43 Å, order 0.41"], "other_bonds_between_the_two": ["Nb–H 2.07 Å, order 0.16"], "charge_on_the_first_reactants_atoms_e": -0.22, "structure_Å": "Nb 0.00 0.00 0.00; C -2.03 -0.16 -0.75; H -2.21 -1.25 -0.65; H -2.12 0.10 -1.82; H -2.80 0.38 -0.18; C 1.78 1.18 -0.47; H 1.98 2.02 0.20; H 1.80 1.53 -1.51; H 2.57 0.42 -0.34; C -0.75 2.27 -0.21; H -1.80 2.48 0.03; H -0.16 3.19 -0.07; H -0.68 2.05 -1.29; Cl 0.70 -1.88 1.28; Cl 0.57 -1.10 -1.98; N 0.19 1.04 1.90; H -0.08 1.82 0.98; H 0.87 0.86 2.62; N -1.02 0.32 1.98; H -1.83 0.90 2.16; H -0.97 -0.50 2.57"}], "lowest_complexes_found": [{"what": "the reactants' complex", "enthalpy_over_the_free_reactants_at_298_K_kJ_mol": {"ωB97M-V": -62.0, "PW6B95-D3(BJ)": -59.7, "PBE0-D3(BJ)": -55.4, "r²SCAN-D4": -54.5, "range": "7.5 kJ/mol, 13% of their mean size", "signs": "agree"}, "entropy_at_298_K_J_mol_K": -205.2, "parting": ["Nb–C 2.23 Å, order 0.99", "H–N 1.01 Å, order 0.93"], "forming": ["Nb–N 2.27 Å, order 0.40; summed over that group's 2 donor atoms, 0.81", "H–C 2.60 Å, order 0.00"], "charge_on_the_first_reactants_atoms_e": -0.41}]}], "rates": {"°C": [100, 200, 300, 400], "log10_rate_constant_cm3_per_molecule_and_s": {"ωB97M-V": [-18.1, -17.7, -17.3, -16.9], "PW6B95-D3(BJ)": [-17.6, -17.2, -16.9, -16.6], "PBE0-D3(BJ)": [-17.0, -16.7, -16.5, -16.3], "r²SCAN-D4": [-16.6, -16.4, -16.2, -16.1], "CCSD(T)": [-16.6, -16.4, -16.2, -16.1], "range": [1.5, 1.3, 1.1, 0.8]}, "ωB97M-V_log10_chance_per_collision": [-8.7, -8.3, -8.0, -7.7], "ωB97M-V_limited_at_300_°C_by": "a saddle", "ωB97M-V_tunnelling_factor_at_the_highest_saddle": [3.3, 2.1, 1.7, 1.5]}, "run_times": ["search over shapes, conformers and spins, with the learned potential OrbMol-v2, 4 runs (5 to 16 atoms): 9 to 43 s each on 4 vCPUs (AMD EPYC, Intel Xeon).", "ωB97X-D3(BJ) relaxations and vibrations, and single points in four functionals, in PySCF, 2 runs (15 to 16 atoms): 662 to 1,822 s each on 8 vCPUs (AMD EPYC, Intel Xeon).", "ωB97X-D3(BJ) relaxations and vibrations, and single points in four functionals, in PySCF, 2 runs (5 to 6 atoms): 15 to 35 s each on 4 vCPUs (AMD EPYC).", "search for a reaction's path, with the learned potential OrbMol-v2, 2 runs (21 atoms): 968 to 1,013 s each on 16 vCPUs (AMD EPYC).", "ωB97X-D3(BJ) saddle search and vibrations, and single points in four functionals, in PySCF (21 atoms): 2,139 s on 8 vCPUs (Intel Xeon).", "ωB97X-D3(BJ) relaxation of a complex, its vibrations, and single points in four functionals, in PySCF (21 atoms): 2,082 s on 8 vCPUs (AMD EPYC).", "CCSD(T) in a triple-zeta basis, and MP2 in that and a quadruple-zeta one, in PySCF, 2 runs (16 to 21 atoms): 2,277 to 6,325 s each on 32 vCPUs (AMD EPYC, Intel Xeon).", "CCSD(T) in a triple-zeta basis, and MP2 in that and a quadruple-zeta one, in PySCF (15 atoms): 2,659 s on 16 vCPUs (Intel Xeon).", "CCSD(T) in a triple-zeta basis, and MP2 in that and a quadruple-zeta one, in PySCF, 2 runs (5 to 6 atoms): 7 to 22 s each on 4 vCPUs (AMD EPYC)."]}